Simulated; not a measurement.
{"series": "Adsorption of SiMe3(NMe2) on α-Al₂O₃(0001)", "what_changes": "how the surface is ended", "about": "These values are gathered from the members' own records, and the series may have further members that aren't given here. A pair of members is compared in the methods that have both. The methods disagree on it if two put it in opposite orders, each by more than any stated margin, and it's otherwise too close to tell if one is within that margin. Signs are counted likewise. A percentage is null where the mean size is within the margin. Agreement between methods doesn't show that they're right.", "quantities": [{"quantity": "adsorption energy, in eV", "methods_and_checks": ["Plane-wave PAW DFT, with one adsorbate in a periodic slab's cell. A learned potential proposed the poses, r²SCAN+rVV10 relaxed the best, and the other functionals took its lowest structure, which they relaxed again on metals and left as it was elsewhere, so another form may be lower in them. Each value is for the lowest structure found in which the adsorbate stays whole, counted from the clean slab and the free adsorbate, and is negative for binding. A member that reacted in every start, or in effect in its lowest structure, is missing. Reactions weren't searched for and no barrier was calculated, so a member with no remark on a lower product may be only metastable too. Members can also differ in their cell, as each one's coverage shows, and unlike surfaces in their slab's thickness and in how fully they're ended."], "members": [{"member": "bare α-Al₂O₃(0001)", "note": "0.7 per nm²; N bonded to the surface's Al at 1.99 Å; its class is unchecked against measurements", "r²SCAN+rVV10": -2.36, "rev-vdW-DF2": -2.15, "RPBE-D3": -2.26, "HSE06-D3": -2.55, "ωB97M-V": -2.45}, {"member": "chlorinated α-Al₂O₃(0001), with 5.1 terminal Cl and 5.1 bridging OH per nm²", "note": "0.7 per nm²; no bond to the surface; its class is unchecked against measurements", "r²SCAN+rVV10": -0.33, "rev-vdW-DF2": -0.3, "RPBE-D3": -0.34, "HSE06-D3": -0.39, "ωB97M-V": -0.37}, {"member": "fluorinated α-Al₂O₃(0001), with 15.3 bridging F per nm²", "note": "0.7 per nm²; no bond to the surface; its class is unchecked against measurements", "r²SCAN+rVV10": -0.49, "rev-vdW-DF2": -0.42, "RPBE-D3": -0.49, "HSE06-D3": -0.58, "ωB97M-V": -0.54}, {"member": "fluorinated α-Al₂O₃(0001), with 5.1 terminal F and 5.1 bridging F per nm²", "note": "0.7 per nm²; N bonded to the surface's Al at 1.98 Å, with 1 Al–F bond of the slab opened; its class is unchecked against measurements", "r²SCAN+rVV10": -1.66, "rev-vdW-DF2": -1.35, "RPBE-D3": -1.3, "HSE06-D3": -1.58, "ωB97M-V": -1.71}, {"member": "hydroxylated α-Al₂O₃(0001), with 15.3 bridging OH per nm²", "note": "0.7 per nm²; hydrogen-bonded; its class is unchecked against measurements", "r²SCAN+rVV10": -0.82, "rev-vdW-DF2": -0.74, "RPBE-D3": -0.88, "HSE06-D3": -0.9, "ωB97M-V": -0.86}, {"member": "hydroxylated α-Al₂O₃(0001), with 5.1 terminal OH and 5.1 bridging OH per nm²", "note": "0.7 per nm²; N bonded to the surface's Al at 2.11 Å, with 1 O–H bond of the slab opened; its class is unchecked against measurements", "r²SCAN+rVV10": -0.88, "rev-vdW-DF2": -0.62, "RPBE-D3": -0.68, "HSE06-D3": -0.84, "ωB97M-V": -0.91}], "agreement": {"margin": 0.05, "all methods": {"on_each_member's_sign": {"agree": 6, "disagree": 0}, "on_each_pair's_order": {"agree": 14, "disagree": 1}}, "rev-vdW-DF2 against r²SCAN+rVV10": {"on_each_member's_sign": {"agree": 6, "disagree": 0}, "on_each_pair's_order": {"agree": 14, "disagree": 1}, "mean_difference": 0.16, "mean_absolute_difference_as_percent_of_the_mean_size": 14.7, "mean_absolute_difference_in_changes_between_members_as_percent_of_their_mean_size": 15.3}, "RPBE-D3 against r²SCAN+rVV10": {"on_each_member's_sign": {"agree": 6, "disagree": 0}, "on_each_pair's_order": {"agree": 14, "disagree": 1}, "mean_difference": 0.0983, "mean_absolute_difference_as_percent_of_the_mean_size": 11.2, "mean_absolute_difference_in_changes_between_members_as_percent_of_their_mean_size": 20.6}, "HSE06-D3 against r²SCAN+rVV10": {"on_each_member's_sign": {"agree": 6, "disagree": 0}, "on_each_pair's_order": {"agree": 14, "disagree": 1}, "mean_difference": -0.05, "mean_absolute_difference_as_percent_of_the_mean_size": 8.3, "mean_absolute_difference_in_changes_between_members_as_percent_of_their_mean_size": 12.8}, "ωB97M-V against r²SCAN+rVV10": {"on_each_member's_sign": {"agree": 6, "disagree": 0}, "on_each_pair's_order": {"agree": 14, "disagree": 0, "too_close_to_tell": 1}, "mean_difference": -0.05, "mean_absolute_difference_as_percent_of_the_mean_size": 4.6, "mean_absolute_difference_in_changes_between_members_as_percent_of_their_mean_size": 2.5}}}]}